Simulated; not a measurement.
{"formula": "FrUZrTe5", "space_group": "Pmma", "property": "plasma frequency and Fermi velocity", "method": {"name": "r²SCAN+rVV10", "program": "The DFT code and BoltzTraP2 26.3.1", "known_error": "In our tests on 28 metals, its plasma frequencies missed the measured ones by 13% in the median and were mostly too high, most of all in the magnets Fe and FeSn, at 1.7 and 2.6 times the measured."}, "notes": ["BoltzTraP2 interpolated the bands from 1144 irreducible k-points. The sums over the Fermi surface are at 300 K, without spin–orbit coupling. The plasma frequency is Drude's, unscreened. All electrons are taken to have one mean free path λ, which isn't calculated. Correlations that make electrons heavier are left out.", "In reality an actinide's 5f bands are much changed by spin–orbit coupling and by correlation, which are left out, so these figures are only a rough guide wherever those bands reach the Fermi level.", "These are the figures of the magnetic order that is given, and can change much with that order.", "The remaining notes are on the crystal's structure and ground state.", "Nearly all the compounds of Fr from which the hull is built are copies of like elements' compounds, so a missing competing phase is likelier than usual.", "A partly filled 5f shell has several states in r²SCAN, and a calculation can end in one that is up to 0.1 eV per atom above the lowest, with another gap and another ranking of the magnetic orders. In our tests, r²SCAN's volumes for metals with moments on uranium ran from 4% too small to 7% too large.", "DFT can miss strong correlation in the 5f bands of uranium, so the real states at the Fermi level may be quite different.", "r²SCAN+rVV10 can give a metal moments that are too large, or that the real one lacks, and can choose the wrong order."], "caution": "Some of these results are doubtful; see the notes after them.", "structure": {"cell": {"a": 6.309, "b": 8.47, "c": 10.634}, "sites": [["Fr", "2e", 0.25, 0, 0.2123], ["U", "2f", 0.25, 0.5, 0.662], ["Zr", "2b", 0, 0.5, 0], ["Te", "2f", 0.25, 0.5, 0.2278], ["Te", "4h", 0, 0.2498, 0.5], ["Te", "4k", 0.25, 0.2526, 0.8804]], "relaxed_in": "r²SCAN+rVV10", "starting_structure": "a guess, made by putting other elements into another crystal's structure, with its cell estimated from like compounds, by learned potentials and a fit to DFT's volumes"}, "values": {"plasma_frequency_eV": 2.35, "rms_fermi_velocity_1e5_m_per_s": 5.11, "resistivity_times_mean_free_path_1e-16_ohm_m2": 62.9, "lowest_plasma_frequency_eV": 0.28, "highest_plasma_frequency_eV": 3.96, "resistivity_times_mean_free_path_along_best_axis_1e-16_ohm_m2": 25.5, "resistivity_times_mean_free_path_along_worst_axis_1e-16_ohm_m2": null, "spin_polarisation_of_current_percent": -43}, "ground_state": {"method": "r²SCAN+rVV10", "program": "dft", "energy_above_hull_meV_per_atom": 0, "magnetic_order": "ferromagnetic", "kind_of_order_is_decided_in_this_method": false}, "notes_on_the_results": {"notes": ["The plasma frequency is 3.96 eV along a, 0.90 along c and 0.28 along b, with a root mean square of 2.35.", "The resistivity times λ is 25.5 × 10⁻¹⁶ Ω m² along a, 128 along c and 1700 along b, with a harmonic mean of 62.9. A product of over 999 isn't given as a value, since it is only rough, and the k-mesh's noise can make it far too low.", "The mean plasma frequency is 1.25 eV for the majority spin and 1.99 eV for the minority spin, which add in squares. In these sums the two spins have 0.21 and 0.08 states per eV and atom, with root-mean-square velocities of 3.20 and 8.26 × 10⁵ m/s. With one relaxation time, the current's spin polarisation is 43%, in favour of the minority spin.", "Its free electrons move almost only along one direction. Such a metal often opens a gap by a Peierls distortion, which needs a larger cell or less symmetry than the relaxation allows.", "The remaining notes are on the crystal's structure and ground state.", "The ground state's moments on uranium are the spins alone, without the orbital moments that spin–orbit coupling brings. The real moments on uranium, and their order, may be quite different, and in many such metals they vanish.", "The magnetic order is undecided, since the lowest states are too close to rank with confidence."]}, "run_times": {"this_property": ["r²SCAN+rVV10 single point with band energies, 11 runs (16 atoms, 192 k-points, spin-polarised): from 91 s (bands at 36 k-points) to 11 min (bands at 450 k-points) on 16 vCPUs, summing to 56 min.", "BoltzTraP2, band interpolation and Boltzmann transport, 5 runs (16 atoms): from 4 s (13 bands, 184 irreducible k-points) to 13 s (14 bands, 1,144 irreducible k-points) on 4 vCPUs (AMD EPYC), summing to 34 s.", "Together these used 15 vCPU-hours."]}}